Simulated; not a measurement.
{"series": "Adsorption of AcOH on the hydroxylated (100) faces of Si and Ge", "what_changes": "the share of Ge", "about": "These values are gathered from the members' own records, and the series may have further members that aren't given here. A pair of members is compared in the methods that have both. The methods disagree on it if two put it in opposite orders, each by more than any stated margin, and it's otherwise too close to tell if one is within that margin. Signs are counted likewise. A percentage is null where the mean size is within the margin. Agreement between methods doesn't show that they're right.", "quantities": [{"quantity": "adsorption energy, in eV", "methods_and_checks": ["Plane-wave PAW DFT, with one adsorbate in a periodic slab's cell. A learned potential proposed the poses, r²SCAN+rVV10 relaxed the best, and the other functionals took its lowest structure, which they relaxed again on metals and left as it was elsewhere, so another form may be lower in them. Each value is for the lowest structure found in which the adsorbate stays whole, counted from the clean slab and the free adsorbate, and is negative for binding. A member that reacted in every start, or in effect in its lowest structure, is missing. Reactions weren't searched for and no barrier was calculated, so a member with no remark on a lower product may be only metastable too. Members can also differ in their cell, as each one's coverage shows, and unlike surfaces in their slab's thickness and in how fully they're ended."], "members": [{"member": "Si(100)-(2×1), with one OH and one H on each dimer, and every OH on the same side of the row", "note": "0.8 per nm²; hydrogen-bonded; counted from a metastable form of the clean slab; the search also met a lower product of a reaction, at -1.00 eV in r²SCAN+rVV10; its class is unchecked against measurements", "r²SCAN+rVV10": -0.78, "rev-vdW-DF2": -0.74, "RPBE-D3": -0.61, "HSE06-D3": -0.78, "ωB97M-V": -0.77}, {"member": "Si₀.₅Ge₀.₅(100), with OH on each dimer's Si and H on its Ge, on alternate sides of the row", "note": "0.8 per nm²; hydrogen-bonded; the search also met a lower product of a reaction, at -1.08 eV in r²SCAN+rVV10; its class is unchecked against measurements", "r²SCAN+rVV10": -0.92, "rev-vdW-DF2": -0.86, "RPBE-D3": -0.77, "HSE06-D3": -0.89, "ωB97M-V": -0.87}, {"member": "Ge(100)-(2×1), with one OH and one H on each dimer, and every OH on the same side of the row", "note": "0.8 per nm²; hydrogen-bonded; its class is unchecked against measurements", "r²SCAN+rVV10": -0.91, "rev-vdW-DF2": -0.84, "RPBE-D3": -0.72, "HSE06-D3": -0.85, "ωB97M-V": -0.87}], "agreement": {"margin": 0.05, "all methods": {"on_each_member's_sign": {"agree": 3, "disagree": 0}, "on_each_pair's_order": {"agree": 2, "disagree": 0, "too_close_to_tell": 1}}, "rev-vdW-DF2 against r²SCAN+rVV10": {"on_each_member's_sign": {"agree": 3, "disagree": 0}, "on_each_pair's_order": {"agree": 2, "disagree": 0, "too_close_to_tell": 1}, "mean_difference": 0.0567, "mean_absolute_difference_as_percent_of_the_mean_size": 6.5, "mean_absolute_difference_in_changes_between_members_as_percent_of_their_mean_size": 21.4}, "RPBE-D3 against r²SCAN+rVV10": {"on_each_member's_sign": {"agree": 3, "disagree": 0}, "on_each_pair's_order": {"agree": 2, "disagree": 0, "too_close_to_tell": 1}, "mean_difference": 0.17, "mean_absolute_difference_as_percent_of_the_mean_size": 19.5, "mean_absolute_difference_in_changes_between_members_as_percent_of_their_mean_size": 28.6}, "HSE06-D3 against r²SCAN+rVV10": {"on_each_member's_sign": {"agree": 3, "disagree": 0}, "on_each_pair's_order": {"agree": 2, "disagree": 0, "too_close_to_tell": 1}, "mean_difference": 0.03, "mean_absolute_difference_as_percent_of_the_mean_size": 3.4, "mean_absolute_difference_in_changes_between_members_as_percent_of_their_mean_size": 42.9}, "ωB97M-V against r²SCAN+rVV10": {"on_each_member's_sign": {"agree": 3, "disagree": 0}, "on_each_pair's_order": {"agree": 2, "disagree": 0, "too_close_to_tell": 1}, "mean_difference": 0.0333, "mean_absolute_difference_as_percent_of_the_mean_size": 3.8, "mean_absolute_difference_in_changes_between_members_as_percent_of_their_mean_size": 28.6}}}]}